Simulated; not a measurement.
{"formula": "Ra3SrBi2O9", "space_group": "P-3m1", "property": "effective masses", "method": {"name": "r²SCAN without spin–orbit coupling or phonons, as the bare bands' conductivity masses, averaged over each edge's carriers at 300 K", "program": "The DFT code and BoltzTraP2 26.3.1"}, "notes": ["A carrier's mass is the harmonic mean over directions.", "The distance to the next band is the least at one k-point, among the states within 0.1 eV of the edge.", "Spin–orbit coupling on its heavy atoms can change the masses markedly.", "The remaining notes are on the crystal's structure and ground state.", "Nearly all the compounds of Ra from which the hull is built are copies of like elements' compounds, so a missing competing phase is likelier than usual."], "caution": "Some of these results are doubtful; see the notes after them.", "structure": {"cell": {"a": 6.208, "c": 7.678}, "sites": [["Ra", "1a", 0, 0, 0], ["Ra", "2d", "1/3", "2/3", 0.3324], ["Sr", "1b", 0, 0, 0.5], ["Bi", "2d", "1/3", "2/3", 0.8348], ["O", "3e", 0.5, 0, 0], ["O", "6i", 0.175, 0.825, 0.6879]], "relaxed_in": "r²SCAN", "starting_structure": "a guess, made by putting other elements into another crystal's structure, with its cell estimated from like compounds, by learned potentials and a fit to DFT's volumes"}, "values": {"electron_mass_mₑ": 0.24, "electron_masses_by_direction_mₑ": {"in the ab plane": 0.23, "along c": 0.29}, "electron_density_of_states_mass_mₑ": 0.24, "effective_density_of_conduction_states_at_300_K_per_cm3": 2.9e+18, "conduction_bottom_at": "Γ", "distance_to_the_next_conduction_band_eV": 4.14, "hole_mass_mₑ": 2.9, "hole_masses_by_direction_mₑ": {"in the ab plane": 2.8, "along c": 3.4}, "hole_density_of_states_mass_mₑ": 8.4, "effective_density_of_valence_states_at_300_K_per_cm3": 6.1e+20, "valence_top_at": "A", "distance_to_the_next_valence_band_eV": 0.0}, "ground_state": {"method": "r²SCAN", "program": "dft", "energy_above_hull_meV_per_atom": 0, "magnetic_order": "none"}, "notes_on_the_results": {"notes": ["Two bands meet at the valence top, to within 5 meV.", "The gap of these bands, 0.48 eV, is well under HSE06's with spin–orbit coupling, 1.25, so a light band's mass is probably too light.", "The remaining notes are on the crystal's structure and ground state.", "In r²SCAN, a gap as narrow as this crystal's is often half the real one, or less."], "on_the_method": {"known_error": "These bands' gap is far from HSE06's, which our tests don't cover, and a light band's mass can then be off by a factor of two or more."}}, "run_times": {"this_property": ["r²SCAN single point with band energies (15 atoms, 100 k-points, bands at 38 k-points): 34 s on 4 vCPUs (Intel Xeon).", "r²SCAN single point with band energies, 5 runs (15 atoms, 100 k-points): from 8 s (bands at 53 k-points) to 45 s (bands at 320 k-points) on 16 vCPUs, summing to 2.0 min.", "BoltzTraP2, band interpolation and Boltzmann transport (15 atoms, 10 bands, 537 irreducible k-points): 22 s on 4 vCPUs (AMD EPYC).", "Together these used 35 vCPU-minutes."]}}